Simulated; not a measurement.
{"material": "Fm-3m CdO(100) on R-3m La₂GeI₂(0001)", "family": "junctions of semiconductors and insulators", "design": {"substrate": "La2GeI2", "film": "CdO", "fit": 1}, "method": "One abrupt interface between two stoichiometric slabs in vacuum, at 0 K, with the film strained to the substrate. Indices are on the axes of each space group's standard setting. Each crystal was relaxed beforehand in r²SCAN+rVV10 in VASP. The learned potential PET-MAD ranked its faces and endings, and with D3 chose the arrangement, and but for magnetic metals and some other magnets set the film's thinning and inner displacements and each slab's far face, which DFT holds as they are. r²SCAN+rVV10 in our DFT code (PAW, 480 eV, dipole correction) relaxed up to 6 Å on each side of the interface, and the same atoms of each slab alone, for up to three pairs of endings. The values are those of the pair with the highest work of separation less the cost of its two cuts, which is the potential's less what the bare slabs gain in DFT. Band edges are those of the unstrained bulk crystals in HSE06, plus any spin–orbit shift from r²SCAN in VASP, lined up by the atoms' potentials in each slab's middle, and followed to the interface along any field there.", "check_against_measurements": {"summary": "The valence offsets were compared with published measurements on 103 pairs, whatever face was measured, and the conduction offsets on 40, many of them derived from measured gaps. They were 0.91 and 0.93 eV off (root mean square). Half of the valence offsets were within 0.38 eV, but 19 missed by over 1 eV, and the worst by 3.9 eV. Sorted afterwards, those with a face that is said to be made neutral by a partly filled plane, or with a warning of a field, did no better than predicting no change, and those with a gap of over 6 eV were about 1.2 eV off. The work and the dipole are unchecked. About a fifth of the library was added after this comparison: most of its magnets, ordered alloys and semimetals, every crystal of over 24 atoms, and those with Pr, Nd or a noble gas.", "properties": {"valence offset": {"bar": "missed, with a mean error in a change of 0.92 eV, against a bar of 0.35 and 1.76 for predicting no change", "least_change_taken_as_resolved": "0.95 eV"}, "conduction offset": {"bar": "missed, with a mean error in a change of 0.70 eV, against a bar of 0.35 and 1.42 for predicting no change", "least_change_taken_as_resolved": "0.95 eV"}}}, "known_limit": "Our DFT code often warns that a k-mesh, which is shifted off Γ, lacks the crystal's symmetry. For 107 bulk crystals with that warning, the HSE06 gaps were within 0.1 eV of VASP's. Its effect on the slabs is untested.", "warnings": ["Nothing tests how far the two crystals would react in time, or whether this interface could be grown. Other faces, endings or oxygen contents can give very different values."], "caution": "Some of these results are doubtful; see the notes after them.", "substrate": {"formula": "La2GeI2", "space_group": "R-3m", "lattice_lengths_A": [4.477, 4.477, 32.445], "face": "(0001)", "cells_in_the_ending": 1, "outer_planes_before_relaxing": "I, La at 2.1 Å", "on_the_relaxed_bare_face": "each element's outermost atom lies at a depth of 0.0 Å for I, 2.1 Å for La and 3.7 Å for Ge", "hse06_gap_eV": 0.64, "r2scan_rvv10_gap_without_spin_orbit_coupling_eV": 0.61, "spin_orbit_coupling_included": true, "bare_ionisation_energy_eV": 5.08, "bare_electron_affinity_eV": 4.44}, "film": {"formula": "CdO", "space_group": "Fm-3m", "lattice_lengths_A": [4.706, 4.706, 4.706], "face": "(100)", "cells_in_the_ending": 1, "outer_planes_before_relaxing": "CdO, CdO at 2.4 Å", "on_the_relaxed_bare_face": "each element's outermost atom lies at a depth of 0.0 Å for O and 0.0 Å for Cd", "note": "The lattice lengths are the unstrained crystal's, and the bare levels the strained film's.", "hse06_gap_eV": 0.88, "r2scan_rvv10_gap_without_spin_orbit_coupling_eV": 0.06, "spin_orbit_coupling_included": true, "bare_ionisation_energy_eV": 5.71, "bare_electron_affinity_eV": 4.83}, "fit": "5 cells of CdO(100) on 3 of La₂GeI₂(0001), with [001] along [1-210], in 52.1 Å² and 145 atoms; the film is strained by −1.1% and −4.9% in the plane and +3.6% along its normal", "values": {"valence_offset_eV": -0.49, "conduction_offset_eV": -0.24, "work_of_separation_J_per_m2": 0.34, "shortest_distance_across_A": 3.34, "interface_dipole_eV": 0.15, "alignment": "staggered (type II), with the lower conduction edge in CdO and the higher valence edge in La₂GeI₂"}, "standard_errors": {}, "definitions": {"valence_offset_eV": "The film's valence edge less the substrate's.", "conduction_offset_eV": "The film's conduction edge less the substrate's.", "work_of_separation_J_per_m2": "The energy to part the interface into two relaxed slabs, with the film still strained.", "shortest_distance_across_A": "The shortest distance between an atom of the substrate and one of the film.", "interface_dipole_eV": "How far joining raises the film's levels against the substrate's, from where a common vacuum level puts them."}, "search": ["the learned potential PET-MAD, with D3's dispersion, relaxed 32 placings, and has a work of separation of 0.33 J/m² for this one", "La₂GeI₂ ends, before relaxing and in one cell of its face, in I, La at 2.1 Å", "CdO ends, before relaxing and in one cell of its face, in CdO, CdO at 2.4 Å"], "other_endings": [], "bonding": "shortest distance across 3.34 Å (Cd–I, the film's atom first); contacts within 1.17 times their covalent radii and 0.7 Å of both atoms' shortest: none", "structure": {"cell_A": [[4.477, 0.0, 0.0], [-2.239, 11.632, 0.0], [0.0, 0.0, 67.2]], "symbols": "I La Ge La I I La Ge La I I La Ge La I I La Ge La I I La Ge La I I La Ge La I I La Ge La I I La Ge La I I La Ge La I Cd O Cd O Cd O Cd O Cd O Cd O Cd O Cd O Cd O Cd O Cd O Cd O Cd O Cd O Cd O Cd O Cd O Cd O Cd O Cd O Cd O Cd O Cd O Cd O Cd O Cd O Cd O Cd O Cd O Cd O Cd O Cd O Cd O Cd O Cd O Cd O Cd O Cd O Cd O Cd O Cd O Cd O Cd O Cd O Cd O Cd O Cd O Cd O Cd O Cd O", "substrate_atoms": 45, "positions_from_the_learned_potential_A": [[2.24, 3.88, 6.52], [2.24, 1.29, 8.59], [-0.0, 2.59, 10.26], [2.24, 3.88, 11.95], [2.24, 1.29, 14.01], [-0.0, 2.58, 17.35], [0.0, 0.0, 19.42], [2.24, 1.29, 21.09], [-0.0, 2.58, 22.77], [0.0, 0.0, 24.83], [2.24, 1.29, 28.17], [0.0, 2.58, 30.23], [4.47, 0.0, 31.91], [2.24, 1.29, 33.58], [-0.01, 2.59, 35.64], [-0.0, 7.76, 6.52], [-0.0, 5.17, 8.59], [2.24, 6.47, 10.26], [-0.0, 7.75, 11.95], [0.0, 5.17, 14.01], [2.24, 6.46, 17.35], [2.24, 3.88, 19.42], [0.0, 5.17, 21.09], [2.24, 6.46, 22.77], [2.24, 3.88, 24.83], [-0.0, 5.17, 28.17], [2.24, 6.46, 30.23], [2.23, 3.87, 31.9], [-0.0, 5.17, 33.57], [2.22, 6.45, 35.63], [-0.0, 0.01, 6.52], [2.24, 9.05, 8.59], [-0.0, 10.34, 10.26], [2.24, 11.63, 11.95], [2.24, 9.05, 14.01], [-0.0, 10.34, 17.35], [0.0, 7.75, 19.42], [2.24, 9.05, 21.09], [-0.0, 10.34, 22.77], [0.0, 7.75, 24.83], [2.24, 9.05, 28.17], [0.0, 10.34, 30.23], [-0.0, 7.75, 31.9], [2.24, 9.05, 33.58], [0.01, 10.33, 35.63], [-0.63, 10.59, 60.68], [1.61, 10.59, 60.68], [1.61, 10.59, 58.28], [-0.63, 10.6, 58.27], [-0.63, 10.6, 55.87], [1.61, 10.6, 55.87], [1.61, 10.6, 53.43], [-0.63, 10.6, 53.43], [-0.63, 10.6, 50.99], [1.61, 10.6, 50.99], [1.61, 10.6, 48.56], [-0.63, 10.6, 48.56], [-0.63, 10.6, 46.12], [1.61, 10.6, 46.12], [1.61, 10.6, 43.68], [-0.63, 10.6, 43.68], [-0.63, 10.59, 41.28], [1.61, 10.6, 41.29], [1.6, 10.59, 38.88], [-0.64, 10.6, 38.91], [1.61, 3.62, 60.68], [-0.63, 3.62, 60.68], [-0.63, 3.62, 58.28], [1.61, 3.62, 58.27], [1.61, 3.62, 55.87], [-0.63, 3.62, 55.87], [-0.63, 3.62, 53.43], [1.61, 3.62, 53.43], [1.61, 3.62, 50.99], [-0.63, 3.62, 50.99], [-0.63, 3.62, 48.56], [1.61, 3.62, 48.56], [1.61, 3.62, 46.12], [-0.63, 3.62, 46.12], [-0.63, 3.62, 43.68], [1.61, 3.62, 43.68], [1.61, 3.62, 41.26], [-0.63, 3.62, 41.27], [-0.62, 3.62, 38.85], [1.62, 3.61, 38.87], [3.85, 1.29, 60.68], [1.61, 1.29, 60.68], [1.61, 1.29, 58.28], [3.85, 1.29, 58.27], [3.85, 1.29, 55.87], [1.61, 1.29, 55.87], [1.61, 1.29, 53.43], [3.85, 1.29, 53.43], [3.85, 1.29, 50.99], [1.61, 1.29, 50.99], [1.61, 1.29, 48.56], [3.85, 1.29, 48.56], [3.85, 1.29, 46.12], [1.61, 1.29, 46.12], [1.61, 1.29, 43.68], [3.85, 1.29, 43.68], [3.85, 1.29, 41.27], [1.61, 1.3, 41.28], [1.61, 1.29, 38.87], [3.84, 1.28, 38.88], [1.61, 8.27, 60.68], [-0.63, 8.27, 60.68], [-0.63, 8.27, 58.28], [1.61, 8.27, 58.27], [1.61, 8.27, 55.87], [-0.63, 8.27, 55.87], [-0.63, 8.27, 53.43], [1.61, 8.27, 53.43], [1.61, 8.27, 50.99], [-0.63, 8.27, 50.99], [-0.63, 8.27, 48.56], [1.61, 8.27, 48.56], [1.61, 8.27, 46.12], [-0.63, 8.27, 46.12], [-0.63, 8.27, 43.68], [1.61, 8.27, 43.68], [1.61, 8.27, 41.27], [-0.63, 8.26, 41.28], [-0.63, 8.27, 38.87], [1.61, 8.28, 38.87], [-0.63, 5.94, 60.68], [1.61, 5.94, 60.68], [1.61, 5.94, 58.28], [-0.63, 5.94, 58.27], [-0.63, 5.94, 55.87], [1.61, 5.94, 55.87], [1.61, 5.94, 53.43], [-0.63, 5.94, 53.43], [-0.63, 5.94, 50.99], [1.61, 5.94, 50.99], [1.61, 5.94, 48.56], [-0.63, 5.94, 48.56], [-0.63, 5.94, 46.12], [1.61, 5.94, 46.12], [1.61, 5.94, 43.68], [-0.63, 5.94, 43.68], [-0.63, 5.94, 41.26], [1.61, 5.95, 41.27], [1.62, 5.94, 38.85], [-0.62, 5.94, 38.87]], "relaxed_positions_A": [[2.24, 3.88, 6.52], [2.24, 1.29, 8.59], [-0.0, 2.59, 10.26], [2.24, 3.88, 11.95], [2.24, 1.29, 14.01], [0.0, 2.58, 17.35], [0.0, 0.0, 19.42], [2.24, 1.29, 21.09], [0.0, 2.58, 22.77], [0.0, 0.0, 24.83], [2.24, 1.29, 28.17], [0.0, 2.58, 30.23], [4.48, 0.0, 31.91], [2.24, 1.3, 33.59], [-0.0, 2.59, 35.64], [-0.0, 7.76, 6.52], [-0.0, 5.17, 8.59], [2.24, 6.47, 10.26], [0.0, 7.75, 11.95], [0.0, 5.17, 14.01], [2.24, 6.46, 17.35], [2.24, 3.88, 19.42], [0.0, 5.17, 21.09], [2.24, 6.46, 22.77], [2.24, 3.88, 24.83], [0.0, 5.17, 28.17], [2.24, 6.46, 30.23], [2.24, 3.88, 31.91], [-0.0, 5.17, 33.59], [2.23, 6.46, 35.64], [-0.0, 0.01, 6.52], [2.24, 9.05, 8.59], [-0.0, 10.34, 10.26], [2.24, 11.63, 11.95], [2.24, 9.05, 14.01], [0.0, 10.34, 17.35], [0.0, 7.75, 19.42], [2.24, 9.05, 21.09], [0.0, 10.34, 22.77], [0.0, 7.75, 24.83], [2.24, 9.05, 28.17], [0.0, 10.34, 30.23], [0.0, 7.76, 31.91], [2.24, 9.05, 33.59], [0.01, 10.34, 35.64], [-0.63, 10.59, 60.69], [1.61, 10.59, 60.68], [1.61, 10.59, 58.29], [-0.63, 10.6, 58.27], [-0.63, 10.6, 55.87], [1.61, 10.6, 55.87], [1.61, 10.6, 53.43], [-0.63, 10.6, 53.43], [-0.63, 10.6, 51.0], [1.61, 10.6, 51.0], [1.61, 10.6, 48.56], [-0.63, 10.6, 48.56], [-0.63, 10.6, 46.12], [1.61, 10.6, 46.12], [1.61, 10.6, 43.68], [-0.63, 10.6, 43.68], [-0.63, 10.6, 41.28], [1.61, 10.59, 41.28], [1.6, 10.6, 38.88], [-0.64, 10.6, 38.9], [1.61, 3.62, 60.69], [-0.63, 3.62, 60.68], [-0.63, 3.62, 58.29], [1.61, 3.62, 58.27], [1.61, 3.62, 55.87], [-0.63, 3.62, 55.87], [-0.63, 3.62, 53.43], [1.61, 3.62, 53.43], [1.61, 3.62, 51.0], [-0.63, 3.62, 51.0], [-0.63, 3.62, 48.56], [1.61, 3.62, 48.56], [1.61, 3.62, 46.12], [-0.63, 3.62, 46.12], [-0.63, 3.62, 43.68], [1.61, 3.62, 43.68], [1.61, 3.62, 41.27], [-0.63, 3.62, 41.26], [-0.63, 3.62, 38.87], [1.61, 3.61, 38.86], [3.85, 1.29, 60.69], [1.61, 1.29, 60.68], [1.61, 1.29, 58.29], [3.85, 1.29, 58.27], [3.85, 1.29, 55.87], [1.61, 1.29, 55.87], [1.61, 1.29, 53.43], [3.85, 1.29, 53.43], [3.85, 1.29, 51.0], [1.61, 1.29, 51.0], [1.61, 1.29, 48.56], [3.85, 1.29, 48.56], [3.85, 1.29, 46.12], [1.61, 1.29, 46.12], [1.61, 1.29, 43.68], [3.85, 1.29, 43.68], [3.85, 1.29, 41.27], [1.61, 1.3, 41.27], [1.61, 1.29, 38.88], [3.84, 1.28, 38.87], [1.61, 8.27, 60.69], [-0.63, 8.27, 60.68], [-0.63, 8.27, 58.29], [1.61, 8.27, 58.27], [1.61, 8.27, 55.87], [-0.63, 8.27, 55.87], [-0.63, 8.27, 53.43], [1.61, 8.27, 53.43], [1.61, 8.27, 51.0], [-0.63, 8.27, 51.0], [-0.63, 8.27, 48.56], [1.61, 8.27, 48.56], [1.61, 8.27, 46.12], [-0.63, 8.27, 46.12], [-0.63, 8.27, 43.68], [1.61, 8.27, 43.68], [1.61, 8.27, 41.27], [-0.63, 8.27, 41.27], [-0.63, 8.27, 38.87], [1.61, 8.28, 38.85], [-0.63, 5.94, 60.69], [1.61, 5.94, 60.68], [1.61, 5.94, 58.29], [-0.63, 5.94, 58.27], [-0.63, 5.94, 55.87], [1.61, 5.94, 55.87], [1.61, 5.94, 53.43], [-0.63, 5.94, 53.43], [-0.63, 5.94, 51.0], [1.61, 5.94, 51.0], [1.61, 5.94, 48.56], [-0.63, 5.94, 48.56], [-0.63, 5.94, 46.12], [1.61, 5.94, 46.12], [1.61, 5.94, 43.68], [-0.63, 5.94, 43.68], [-0.63, 5.94, 41.27], [1.61, 5.94, 41.26], [1.61, 5.94, 38.87], [-0.62, 5.95, 38.87]], "largest_force_eV_per_A": 0.015}, "notes_on_the_results": {"warnings": ["r²SCAN all but closes CdO's gap, so its edges are less sure."]}, "run_times": ["structure search with the learned potential PET-MAD and D3 (145 atoms): 103 s on 16 vCPUs (AMD EPYC).", "r²SCAN+rVV10 potentials and edges of a bulk crystal in our DFT code, 2 runs (2 to 5 atoms): 5 to 6 s each on 16 vCPUs (AMD EPYC).", "HSE06 band edges of a bulk crystal in our DFT code, 2 runs (2 to 5 atoms): 5 to 9 s each on 16 vCPUs (AMD EPYC).", "r²SCAN+rVV10 relaxation of a slab in our DFT code, 3 runs (45 to 145 atoms): 118 to 1,009 s each on 16 vCPUs (Intel Xeon).", "r²SCAN+rVV10 single point of a slab in our DFT code, 3 runs (45 to 145 atoms): 87 to 564 s each on 16 vCPUs (Intel Xeon)."]}